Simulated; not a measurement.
{"material": "R3m InSe(0001) on Pmmn CrSBr(001)", "family": "junctions of semiconductors and insulators", "design": {"substrate": "CrSBr", "film": "InSe R3m", "fit": 1}, "method": "One abrupt interface between two stoichiometric slabs in vacuum, at 0 K, with the film strained to the substrate. Indices are on the axes of each space group's standard setting. Each crystal was relaxed beforehand in r²SCAN+rVV10 in VASP. The learned potential PET-MAD ranked its faces and endings, and with D3 chose the arrangement, and but for magnetic metals and some other magnets set the film's thinning and inner displacements and each slab's far face, which DFT holds as they are. r²SCAN+rVV10 in our DFT code (PAW, 480 eV, dipole correction) relaxed up to 6 Å on each side of the interface, and the same atoms of each slab alone, for up to three pairs of endings. The values are those of the pair with the highest work of separation less the cost of its two cuts, which is the potential's less what the bare slabs gain in DFT. Band edges are those of the unstrained bulk crystals in HSE06, plus any spin–orbit shift from r²SCAN in VASP, lined up by the atoms' potentials in each slab's middle, and followed to the interface along any field there.", "check_against_measurements": {"summary": "The valence offsets were compared with published measurements on 103 pairs, whatever face was measured, and the conduction offsets on 40, many of them derived from measured gaps. They were 0.91 and 0.93 eV off (root mean square). Half of the valence offsets were within 0.38 eV, but 19 missed by over 1 eV, and the worst by 3.9 eV. Sorted afterwards, those with a face that is said to be made neutral by a partly filled plane, or with a warning of a field, did no better than predicting no change, and those with a gap of over 6 eV were about 1.2 eV off. The work and the dipole are unchecked. About a fifth of the library was added after this comparison: most of its magnets, ordered alloys and semimetals, every crystal of over 24 atoms, and those with Pr, Nd or a noble gas.", "properties": {"valence offset": {"bar": "missed, with a mean error in a change of 0.92 eV, against a bar of 0.35 and 1.76 for predicting no change", "least_change_taken_as_resolved": "0.95 eV"}, "conduction offset": {"bar": "missed, with a mean error in a change of 0.70 eV, against a bar of 0.35 and 1.42 for predicting no change", "least_change_taken_as_resolved": "0.95 eV"}}}, "known_limit": "Our DFT code often warns that a k-mesh, which is shifted off Γ, lacks the crystal's symmetry. For 107 bulk crystals with that warning, the HSE06 gaps were within 0.1 eV of VASP's. Its effect on the slabs is untested.", "warnings": ["HSE06 can miss a magnet's gap by over 1 eV. It makes those of iron(III)'s and chromium(III)'s oxides too wide, and those of manganese(II)'s compounds too narrow.", "Nothing tests how far the two crystals would react in time, or whether this interface could be grown. Other faces, endings or oxygen contents can give very different values."], "substrate": {"formula": "CrSBr", "space_group": "Pmmn", "lattice_lengths_A": [3.525, 4.746, 7.974], "face": "(001)", "cells_in_the_ending": 1, "outer_planes_before_relaxing": "Br, Cr at 1.8 Å, S at 2.2 Å", "on_the_relaxed_bare_face": "each element's outermost atom lies at a depth of 0.0 Å for Br, 1.8 Å for Cr and 2.2 Å for S", "hse06_gap_eV": 1.73, "r2scan_rvv10_gap_without_spin_orbit_coupling_eV": 0.89, "spin_orbit_coupling_included": true, "bare_ionisation_energy_eV": 6.88, "bare_electron_affinity_eV": 5.15}, "film": {"formula": "InSe", "space_group": "R3m", "lattice_lengths_A": [4.022, 4.022, 25.297], "face": "(0001)", "cells_in_the_ending": 1, "outer_planes_before_relaxing": "Se, In at 1.3 Å", "on_the_relaxed_bare_face": "each element's outermost atom lies at a depth of 0.0 Å for Se and 1.2 Å for In", "note": "The lattice lengths are the unstrained crystal's, and the bare levels the strained film's.", "hse06_gap_eV": 1.12, "r2scan_rvv10_gap_without_spin_orbit_coupling_eV": 0.8, "spin_orbit_coupling_included": true, "bare_ionisation_energy_eV": 5.69, "bare_electron_affinity_eV": 4.57}, "fit": "7 cells of InSe(0001) on 6 of CrSBr(001), with [10-10] along [100], in 100.4 Å² and 192 atoms; the film is strained by +1.2% and +1.1% in the plane and −0.7% along its normal", "values": {"valence_offset_eV": 1.16, "conduction_offset_eV": 0.55, "work_of_separation_J_per_m2": 0.2, "shortest_distance_across_A": 3.64, "interface_dipole_eV": -0.03, "alignment": "staggered (type II), with the lower conduction edge in CrSBr and the higher valence edge in InSe"}, "standard_errors": {}, "definitions": {"valence_offset_eV": "The film's valence edge less the substrate's.", "conduction_offset_eV": "The film's conduction edge less the substrate's.", "work_of_separation_J_per_m2": "The energy to part the interface into two relaxed slabs, with the film still strained.", "shortest_distance_across_A": "The shortest distance between an atom of the substrate and one of the film.", "interface_dipole_eV": "How far joining raises the film's levels against the substrate's, from where a common vacuum level puts them."}, "search": ["the learned potential PET-MAD, with D3's dispersion, relaxed 32 placings, and has a work of separation of 0.20 J/m² for this one", "CrSBr ends, before relaxing and in one cell of its face, in Br, Cr at 1.8 Å, S at 2.2 Å", "InSe ends, before relaxing and in one cell of its face, in Se, In at 1.3 Å", "the potential has no spin, and was given Al in place of Cr", "in the search, magnetic CrSBr kept its bulk's structure throughout"], "other_endings": [], "bonding": "shortest distance across 3.64 Å (Se–Br, the film's atom first); contacts within 1.17 times their covalent radii and 0.7 Å of both atoms' shortest: none", "magnetism": ["bulk CrSBr is ferromagnetic, with 3.1 µB on Cr and 3.0 µB for each formula unit, which came lowest from 7 collinear starts in VASP's r²SCAN before it was relaxed, though another nearly ties with it; longer and non-collinear orders weren't tried, and the real crystal's may differ", "in our DFT code's spheres, which differ from VASP's, its magnetic atoms nearest the interface have 2.8 µB on Cr, against 2.8 µB on Cr at the bare face; inside the slab they have 2.8 µB on Cr", "CrSBr's spin–orbit shifts are for one arbitrary direction of its spins", "with spins started as in the bulk, the joined cell has 108.0 µB, and its parts 108.0"], "moments_of_the_structures_atoms_bohr_magnetons": [-0.0, 2.78, -0.11, -0.11, 2.78, -0.0, -0.0, 2.78, -0.11, -0.11, 2.78, -0.0, -0.0, 2.78, -0.11, -0.11, 2.78, -0.0, -0.0, 2.78, -0.11, -0.11, 2.78, -0.0, -0.0, 2.78, -0.11, -0.11, 2.78, -0.0, -0.0, 2.78, -0.11, -0.11, 2.78, -0.0, -0.0, 2.78, -0.11, -0.11, 2.78, -0.0, -0.0, 2.78, -0.11, -0.11, 2.78, -0.0, -0.0, 2.78, -0.11, -0.11, 2.78, -0.0, -0.0, 2.78, -0.11, -0.11, 2.78, -0.0, -0.0, 2.78, -0.11, -0.11, 2.78, -0.0, -0.0, 2.78, -0.11, -0.11, 2.78, -0.0, -0.0, 2.78, -0.11, -0.11, 2.78, -0.0, -0.0, 2.78, -0.11, -0.11, 2.78, -0.0, -0.0, 2.78, -0.11, -0.11, 2.78, -0.0, -0.0, 2.78, -0.11, -0.11, 2.78, -0.0, -0.0, 2.78, -0.11, -0.11, 2.78, -0.0, -0.0, 2.78, -0.11, -0.11, 2.78, -0.0, -0.0, -0.0, -0.0, -0.0, -0.0, -0.0, -0.0, -0.0, -0.0, -0.0, -0.0, -0.0, -0.0, -0.0, -0.0, -0.0, -0.0, -0.0, -0.0, -0.0, -0.0, -0.0, -0.0, -0.0, -0.0, -0.0, -0.0, -0.0, -0.0, -0.0, -0.0, -0.0, -0.0, -0.0, -0.0, -0.0, -0.0, -0.0, -0.0, -0.0, -0.0, -0.0, -0.0, -0.0, -0.0, -0.0, -0.0, -0.0, -0.0, -0.0, -0.0, -0.0, -0.0, -0.0, -0.0, -0.0, -0.0, -0.0, 0.0, -0.0, -0.0, -0.0, -0.0, -0.0, -0.0, -0.0, -0.0, -0.0, -0.0, -0.0, -0.0, -0.0, -0.0, -0.0, -0.0, -0.0, -0.0, -0.0, -0.0, -0.0, -0.0, -0.0, 0.0, -0.0], "structure": {"cell_A": [[-7.051, 0.0, 0.0], [-3.525, -14.238, 0.0], [0.0, 0.0, 60.48]], "symbols": "Br Cr S S Cr Br Br Cr S S Cr Br Br Cr S S Cr Br Br Cr S S Cr Br Br Cr S S Cr Br Br Cr S S Cr Br Br Cr S S Cr Br Br Cr S S Cr Br Br Cr S S Cr Br Br Cr S S Cr Br Br Cr S S Cr Br Br Cr S S Cr Br Br Cr S S Cr Br Br Cr S S Cr Br Br Cr S S Cr Br Br Cr S S Cr Br Br Cr S S Cr Br Br Cr S S Cr Br Se In In Se Se In In Se Se In In Se Se In In Se Se In In Se Se In In Se Se In In Se Se In In Se Se In In Se Se In In Se Se In In Se Se In In Se Se In In Se Se In In Se Se In In Se Se In In Se Se In In Se Se In In Se Se In In Se Se In In Se Se In In Se", "substrate_atoms": 108, "positions_from_the_learned_potential_A": [[-7.05, -7.12, 6.87], [-5.29, -7.12, 8.65], [-5.29, -9.49, 9.05], [-7.05, -7.12, 10.26], [-7.05, -9.49, 10.67], [-5.29, -9.49, 12.44], [-7.05, -7.12, 14.85], [-5.29, -7.12, 16.62], [-5.29, -9.49, 17.03], [-7.05, -7.12, 18.24], [-7.05, -9.49, 18.64], [-5.29, -9.49, 20.42], [-7.05, -7.12, 22.82], [-5.29, -7.12, 24.6], [-5.29, -9.49, 25.0], [-7.05, -7.12, 26.21], [-7.05, -9.49, 26.61], [-5.29, -9.49, 28.39], [-7.05, -2.37, 6.87], [-5.29, -2.37, 8.65], [-5.29, -4.75, 9.05], [-7.05, -2.37, 10.26], [-7.05, -4.75, 10.67], [-5.29, -4.75, 12.44], [-7.05, -2.37, 14.85], [-5.29, -2.37, 16.62], [-5.29, -4.75, 17.03], [-7.05, -2.37, 18.24], [-7.05, -4.75, 18.64], [-5.29, -4.75, 20.42], [-7.05, -2.37, 22.82], [-5.29, -2.37, 24.6], [-5.29, -4.75, 25.0], [-7.05, -2.37, 26.21], [-7.05, -4.75, 26.61], [-5.29, -4.75, 28.39], [-3.53, -7.12, 6.87], [-1.76, -7.12, 8.65], [-8.81, -9.49, 9.05], [-3.53, -7.12, 10.26], [-3.53, -9.49, 10.67], [-8.81, -9.49, 12.44], [-3.53, -7.12, 14.85], [-1.76, -7.12, 16.62], [-8.81, -9.49, 17.03], [-3.53, -7.12, 18.24], [-3.53, -9.49, 18.64], [-8.81, -9.49, 20.42], [-3.53, -7.12, 22.82], [-1.76, -7.12, 24.6], [-8.81, -9.49, 25.0], [-3.53, -7.12, 26.21], [-3.53, -9.49, 26.61], [-8.81, -9.49, 28.39], [-3.53, -2.37, 6.87], [-1.76, -2.37, 8.65], [-1.76, -4.75, 9.05], [-3.53, -2.37, 10.26], [-3.53, -4.75, 10.67], [-1.76, -4.75, 12.44], [-3.53, -2.37, 14.85], [-1.76, -2.37, 16.62], [-1.76, -4.75, 17.03], [-3.53, -2.37, 18.24], [-3.53, -4.75, 18.64], [-1.76, -4.75, 20.42], [-3.53, -2.37, 22.82], [-1.76, -2.37, 24.6], [-1.76, -4.75, 25.0], [-3.53, -2.37, 26.21], [-3.53, -4.75, 26.61], [-1.76, -4.75, 28.39], [-7.05, -11.86, 6.87], [-5.29, -11.86, 8.65], [-1.76, 0.0, 9.05], [-7.05, -11.86, 10.26], [-3.53, 0.0, 10.67], [-1.76, 0.0, 12.44], [-7.05, -11.86, 14.85], [-5.29, -11.86, 16.62], [-1.76, 0.0, 17.03], [-7.05, -11.86, 18.24], [-3.53, 0.0, 18.64], [-1.76, 0.0, 20.42], [-7.05, -11.86, 22.82], [-5.29, -11.86, 24.6], [-1.76, 0.0, 25.0], [-7.05, -11.86, 26.21], [-3.53, 0.0, 26.61], [-1.76, 0.0, 28.39], [-3.53, -11.86, 6.87], [-8.81, -11.86, 8.65], [-5.29, 0.0, 9.05], [-3.53, -11.86, 10.26], [0.0, 0.0, 10.67], [-5.29, 0.0, 12.44], [-3.53, -11.86, 14.85], [-8.81, -11.86, 16.62], [-5.29, 0.0, 17.03], [-3.53, -11.86, 18.24], [0.0, 0.0, 18.64], [-5.29, 0.0, 20.42], [-3.53, -11.86, 22.82], [-8.81, -11.86, 24.6], [-5.29, 0.0, 25.0], [-3.53, -11.86, 26.21], [0.0, 0.0, 26.61], [-5.29, 0.0, 28.39], [-5.83, -4.74, 53.61], [-4.65, -2.71, 52.36], [-4.65, -2.71, 49.57], [-2.3, -6.78, 48.32], [-4.66, -2.71, 45.23], [-3.48, -4.75, 43.98], [-3.48, -4.74, 41.19], [-4.65, -2.71, 39.95], [-3.48, -4.75, 36.85], [-2.3, -2.71, 35.61], [-5.84, -0.68, 32.81], [-3.48, -4.75, 31.61], [-2.3, -6.78, 53.61], [-8.18, -4.75, 52.36], [-8.18, -4.74, 49.57], [-5.83, -8.81, 48.32], [-8.18, -4.75, 45.23], [-7.01, -6.78, 43.98], [-7.0, -6.78, 41.19], [-8.18, -4.74, 39.95], [-7.01, -6.78, 36.85], [-5.84, -4.75, 35.6], [-2.28, -2.71, 32.82], [-7.0, -6.78, 31.54], [-9.35, -10.85, 53.61], [-8.18, -8.81, 52.36], [-8.18, -8.81, 49.57], [-5.83, -12.88, 48.32], [-8.18, -8.81, 45.23], [-7.01, -10.85, 43.98], [-7.0, -10.85, 41.19], [-8.18, -8.81, 39.95], [-7.01, -10.85, 36.85], [-5.83, -8.81, 35.6], [-2.28, -6.78, 32.82], [-7.0, -10.85, 31.56], [-5.83, -8.81, 53.61], [-4.65, -6.78, 52.36], [-4.65, -6.78, 49.57], [-9.35, -10.85, 48.32], [-4.66, -6.78, 45.23], [-3.48, -8.81, 43.98], [-3.48, -8.81, 41.19], [-4.65, -6.78, 39.95], [-3.48, -8.81, 36.85], [-2.3, -6.78, 35.61], [-5.84, -4.75, 32.8], [-3.47, -8.81, 31.6], [-5.83, -0.68, 53.61], [-8.18, -12.88, 52.36], [-8.18, -12.88, 49.57], [-2.3, -2.71, 48.32], [-8.18, -12.88, 45.23], [-3.48, -0.68, 43.98], [-3.48, -0.68, 41.19], [-8.18, -12.88, 39.95], [-3.48, -0.68, 36.85], [-5.83, -12.88, 35.61], [-9.34, -10.85, 32.81], [-3.48, -0.69, 31.6], [-5.83, -12.88, 53.61], [-4.65, -10.85, 52.36], [-4.65, -10.85, 49.57], [-5.83, -0.68, 48.32], [-4.66, -10.85, 45.23], [-3.48, -12.88, 43.98], [-3.48, -12.88, 41.19], [-4.65, -10.85, 39.95], [-3.48, -12.88, 36.85], [-9.35, -10.85, 35.61], [-5.84, -8.81, 32.8], [-3.48, -12.87, 31.57], [-2.3, -2.71, 53.61], [-1.13, -0.68, 52.36], [-1.13, -0.68, 49.57], [-5.83, -4.74, 48.32], [-1.13, -0.68, 45.23], [-7.01, -2.71, 43.98], [-7.0, -2.71, 41.19], [-1.13, -0.68, 39.95], [-7.01, -2.71, 36.85], [-5.83, -0.68, 35.6], [-5.82, -12.88, 32.81], [-7.0, -2.71, 31.54]], "relaxed_positions_A": [[-7.05, -7.12, 6.87], [-5.29, -7.12, 8.65], [-5.29, -9.49, 9.05], [-7.05, -7.12, 10.26], [-7.05, -9.49, 10.67], [-5.29, -9.49, 12.44], [-7.05, -7.12, 14.85], [-5.29, -7.12, 16.62], [-5.29, -9.49, 17.03], [-7.05, -7.12, 18.24], [-7.05, -9.49, 18.64], [-5.29, -9.49, 20.42], [-7.05, -7.12, 22.82], [-5.29, -7.12, 24.6], [-5.29, -9.49, 25.01], [-7.05, -7.12, 26.21], [-7.05, -9.49, 26.62], [-5.29, -9.49, 28.4], [-7.05, -2.37, 6.87], [-5.29, -2.37, 8.65], [-5.29, -4.75, 9.05], [-7.05, -2.37, 10.26], [-7.05, -4.75, 10.67], [-5.29, -4.75, 12.44], [-7.05, -2.37, 14.85], [-5.29, -2.37, 16.62], [-5.29, -4.75, 17.03], [-7.05, -2.37, 18.24], [-7.05, -4.75, 18.64], [-5.29, -4.75, 20.42], [-7.05, -2.37, 22.82], [-5.29, -2.37, 24.6], [-5.29, -4.75, 25.01], [-7.05, -2.37, 26.21], [-7.05, -4.75, 26.62], [-5.29, -4.75, 28.4], [-3.53, -7.12, 6.87], [-1.76, -7.12, 8.65], [-8.81, -9.49, 9.05], [-3.53, -7.12, 10.26], [-3.53, -9.49, 10.67], [-8.81, -9.49, 12.44], [-3.53, -7.12, 14.85], [-1.76, -7.12, 16.62], [-8.81, -9.49, 17.03], [-3.53, -7.12, 18.24], [-3.53, -9.49, 18.64], [-8.81, -9.49, 20.42], [-3.53, -7.12, 22.82], [-1.76, -7.12, 24.6], [-8.81, -9.49, 25.0], [-3.52, -7.12, 26.21], [-3.52, -9.49, 26.62], [-8.81, -9.49, 28.4], [-3.53, -2.37, 6.87], [-1.76, -2.37, 8.65], [-1.76, -4.75, 9.05], [-3.53, -2.37, 10.26], [-3.53, -4.75, 10.67], [-1.76, -4.75, 12.44], [-3.53, -2.37, 14.85], [-1.76, -2.37, 16.62], [-1.76, -4.75, 17.03], [-3.53, -2.37, 18.24], [-3.53, -4.75, 18.64], [-1.76, -4.75, 20.42], [-3.53, -2.37, 22.82], [-1.76, -2.37, 24.6], [-1.76, -4.75, 25.0], [-3.52, -2.37, 26.21], [-3.52, -4.75, 26.62], [-1.76, -4.75, 28.4], [-7.05, -11.86, 6.87], [-5.29, -11.86, 8.65], [-1.76, 0.0, 9.05], [-7.05, -11.86, 10.26], [-3.53, 0.0, 10.67], [-1.76, 0.0, 12.44], [-7.05, -11.86, 14.85], [-5.29, -11.86, 16.62], [-1.76, 0.0, 17.03], [-7.05, -11.86, 18.24], [-3.53, 0.0, 18.64], [-1.76, 0.0, 20.42], [-7.05, -11.86, 22.82], [-5.29, -11.86, 24.6], [-1.76, 0.0, 25.0], [-7.05, -11.87, 26.21], [-3.52, -0.0, 26.62], [-1.76, 0.0, 28.4], [-3.53, -11.86, 6.87], [-8.81, -11.86, 8.65], [-5.29, 0.0, 9.05], [-3.53, -11.86, 10.26], [0.0, 0.0, 10.67], [-5.29, 0.0, 12.44], [-3.53, -11.86, 14.85], [-8.81, -11.86, 16.62], [-5.29, 0.0, 17.03], [-3.53, -11.86, 18.24], [0.0, 0.0, 18.64], [-5.29, 0.0, 20.42], [-3.53, -11.86, 22.82], [-8.81, -11.86, 24.6], [-5.29, -0.0, 25.0], [-3.52, -11.86, 26.21], [0.0, 0.0, 26.62], [-5.29, -0.0, 28.4], [-5.83, -4.74, 53.6], [-4.65, -2.71, 52.35], [-4.65, -2.71, 49.56], [-2.3, -6.78, 48.31], [-4.66, -2.71, 45.22], [-3.48, -4.75, 43.97], [-3.48, -4.74, 41.18], [-4.65, -2.71, 39.94], [-3.48, -4.75, 36.84], [-2.3, -2.71, 35.61], [-5.84, -0.68, 32.81], [-3.48, -4.75, 31.61], [-2.3, -6.78, 53.6], [-8.18, -4.75, 52.35], [-8.18, -4.74, 49.56], [-5.83, -8.81, 48.31], [-8.18, -4.75, 45.22], [-7.01, -6.78, 43.97], [-7.0, -6.78, 41.18], [-8.18, -4.74, 39.94], [-7.01, -6.78, 36.84], [-5.84, -4.75, 35.6], [-2.28, -2.71, 32.82], [-7.0, -6.78, 31.54], [-9.35, -10.85, 53.6], [-8.18, -8.81, 52.35], [-8.18, -8.81, 49.56], [-5.83, -12.88, 48.31], [-8.18, -8.81, 45.22], [-7.01, -10.85, 43.97], [-7.0, -10.85, 41.18], [-8.18, -8.81, 39.94], [-7.01, -10.85, 36.84], [-5.83, -8.81, 35.6], [-2.28, -6.78, 32.82], [-7.0, -10.86, 31.56], [-5.83, -8.81, 53.6], [-4.65, -6.78, 52.35], [-4.65, -6.78, 49.56], [-9.35, -10.85, 48.31], [-4.66, -6.78, 45.22], [-3.48, -8.82, 43.97], [-3.48, -8.81, 41.18], [-4.65, -6.78, 39.94], [-3.48, -8.81, 36.84], [-2.3, -6.78, 35.6], [-5.85, -4.75, 32.8], [-3.48, -8.81, 31.6], [-5.83, -0.68, 53.6], [-8.18, -12.88, 52.35], [-8.18, -12.88, 49.56], [-2.3, -2.71, 48.31], [-8.18, -12.88, 45.22], [-3.48, -0.68, 43.97], [-3.48, -0.68, 41.18], [-8.18, -12.88, 39.94], [-3.48, -0.68, 36.84], [-5.83, -12.88, 35.6], [-9.35, -10.85, 32.81], [-3.48, -0.69, 31.6], [-5.83, -12.88, 53.6], [-4.65, -10.85, 52.35], [-4.65, -10.85, 49.56], [-5.83, -0.68, 48.31], [-4.66, -10.85, 45.22], [-3.48, -12.88, 43.97], [-3.48, -12.88, 41.18], [-4.65, -10.85, 39.94], [-3.48, -12.88, 36.84], [-9.36, -10.85, 35.6], [-5.84, -8.81, 32.81], [-3.48, -12.87, 31.56], [-2.3, -2.71, 53.6], [-1.13, -0.68, 52.35], [-1.13, -0.68, 49.56], [-5.83, -4.74, 48.31], [-1.13, -0.68, 45.22], [-7.01, -2.71, 43.97], [-7.0, -2.71, 41.18], [-1.13, -0.68, 39.94], [-7.01, -2.71, 36.84], [-5.83, -0.68, 35.6], [-5.82, -12.88, 32.81], [-7.01, -2.71, 31.54]], "largest_force_eV_per_A": 0.023}, "notes_on_the_results": {"warnings": ["Real CrSBr is an antiferromagnet, whose ferromagnetic layers alternate in direction."]}, "run_times": ["structure search with the learned potential PET-MAD and D3 (192 atoms): 165 s on 16 vCPUs (AMD EPYC).", "r²SCAN+rVV10 potentials and edges of a bulk crystal in our DFT code, 2 runs (4 to 6 atoms): 8 to 9 s each on 16 vCPUs (AMD EPYC, Intel Xeon).", "HSE06 band edges of a bulk crystal in our DFT code, 2 runs (4 to 6 atoms): 13 to 20 s each on 16 vCPUs (AMD EPYC, Intel Xeon).", "r²SCAN+rVV10 relaxation of a slab in our DFT code, 3 runs (84 to 192 atoms): 30 to 1,106 s each on 16 vCPUs (AMD EPYC).", "r²SCAN+rVV10 single point of a slab in our DFT code (192 atoms): 686 s on 60 vCPUs (Intel Xeon).", "r²SCAN+rVV10 single point of a slab in our DFT code, 2 runs (84 to 108 atoms): 69 to 82 s each on 16 vCPUs (AMD EPYC)."]}